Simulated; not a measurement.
{"series": "Adsorption of compounds of Ru on TiN(111), with a full layer of O in the places of the next N, and H on one O in three", "what_changes": "the ligands", "about": "These values are gathered from the members' own records, and the series may have further members that aren't given here. A pair of members is compared in the methods that have both. The methods disagree on it if two put it in opposite orders, each by more than any stated margin, and it's otherwise too close to tell if one is within that margin. Signs are counted likewise. A percentage is null where the mean size is within the margin. Agreement between methods doesn't show that they're right.", "quantities": [{"quantity": "adsorption energy, in eV", "methods_and_checks": ["Plane-wave PAW DFT, with one adsorbate in a periodic slab's cell. A learned potential proposed the poses, r²SCAN+rVV10 relaxed the best, and the other functionals took its lowest structure, which they relaxed again on metals and left as it was elsewhere, so another form may be lower in them. Each value is for the lowest structure found in which the adsorbate stays whole, counted from the clean slab and the free adsorbate, and is negative for binding. A member that reacted in every start, or in effect in its lowest structure, is missing. Reactions weren't searched for and no barrier was calculated, so a member with no remark on a lower product may be only metastable too. Members can also differ in their cell, as each one's coverage shows, and unlike surfaces in their slab's thickness and in how fully they're ended."], "members": [{"member": "RuO4", "note": "1.1 per nm²; O bonded to the surface's Ti at 1.77 Å, with 1 Ru–O bond much stretched, with 6 Ti–N bonds of the slab opened; its class is unchecked against measurements; its own record has a doubt", "r²SCAN+rVV10": -4.02, "rev-vdW-DF2": -3.03, "vdW-DF2": -4.83}, {"member": "RuCp2", "note": "1.1 per nm²; no bond to the surface; its class is unchecked against measurements", "r²SCAN+rVV10": -0.94, "rev-vdW-DF2": -0.8, "vdW-DF2": -0.76}, {"member": "Ru(chd)(CO)3", "note": "1.1 per nm²; hydrogen-bonded; its class is unchecked against measurements", "r²SCAN+rVV10": -0.9, "rev-vdW-DF2": -0.74, "vdW-DF2": -0.72}, {"member": "RuCpEt(CO)2", "note": "1.1 per nm²; hydrogen-bonded; its class is unchecked against measurements", "r²SCAN+rVV10": -0.97, "rev-vdW-DF2": -0.81, "vdW-DF2": -0.78}, {"member": "Ru(dmbd)(CO)3", "note": "1.1 per nm²; no bond to the surface; its class is unchecked against measurements", "r²SCAN+rVV10": -0.85, "rev-vdW-DF2": -0.73, "vdW-DF2": -0.71}, {"member": "Ru(C6H6)(chd)", "note": "1.1 per nm²; no bond to the surface; its class is unchecked against measurements", "r²SCAN+rVV10": -0.96, "rev-vdW-DF2": -0.82, "vdW-DF2": -0.8}, {"member": "Ru(EtCp)2", "note": "0.6 per nm²; no bond to the surface; its class is unchecked against measurements", "r²SCAN+rVV10": -1.18, "rev-vdW-DF2": -1.02, "vdW-DF2": -1.0}, {"member": "Ru(EtCp)(dmpd)", "note": "1.1 per nm²; no bond to the surface; its class is unchecked against measurements", "r²SCAN+rVV10": -1.3, "rev-vdW-DF2": -1.13, "vdW-DF2": -1.11}], "agreement": {"margin": 0.05, "all methods": {"on_each_member's_sign": {"agree": 8, "disagree": 0}, "on_each_pair's_order": {"agree": 22, "disagree": 0, "too_close_to_tell": 6}}, "rev-vdW-DF2 against r²SCAN+rVV10": {"on_each_member's_sign": {"agree": 8, "disagree": 0}, "on_each_pair's_order": {"agree": 23, "disagree": 0, "too_close_to_tell": 5}, "mean_difference": 0.255, "mean_absolute_difference_as_percent_of_the_mean_size": 18.3, "mean_absolute_difference_in_changes_between_members_as_percent_of_their_mean_size": 25.3}, "vdW-DF2 against r²SCAN+rVV10": {"on_each_member's_sign": {"agree": 8, "disagree": 0}, "on_each_pair's_order": {"agree": 22, "disagree": 0, "too_close_to_tell": 6}, "mean_difference": 0.0512, "mean_absolute_difference_as_percent_of_the_mean_size": 18.3, "mean_absolute_difference_in_changes_between_members_as_percent_of_their_mean_size": 29.3}}}]}